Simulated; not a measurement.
{"material": "Fm-3m LaBi(100) on P-3m1 La₂O₃(0001)", "family": "metals on semiconductors and insulators", "design": {"substrate": "La2O3", "film": "LaBi", "fit": 1}, "method": "One abrupt interface between two stoichiometric slabs in vacuum, at 0 K, with the film strained to the substrate. Indices are on the axes of each space group's standard setting. Each crystal was relaxed beforehand in r²SCAN+rVV10 in VASP. The learned potential PET-MAD ranked its faces and endings, and with D3 chose the arrangement, and but for magnetic metals and some other magnets set the film's thinning and inner displacements and each slab's far face, which DFT holds as they are. r²SCAN+rVV10 in our DFT code (PAW, 480 eV, dipole correction) relaxed up to 6 Å on each side of the interface, and the same atoms of each slab alone, for up to three pairs of endings. The values are those of the pair with the highest work of separation less the cost of its two cuts, which is the potential's less what the bare slabs gain in DFT. Band edges are those of the unstrained bulk crystals in HSE06, plus any spin–orbit shift from r²SCAN in VASP, lined up by the atoms' potentials in each slab's middle, and followed to the interface along any field there.", "check_against_measurements": {"summary": "The barriers were compared with published measurements on 249 pairs, whatever face was measured and with a pair's two barriers related by its measured gap, and were 0.45 eV off for electrons and 0.53 for holes (root mean square), with the largest misses on wide gaps. Their differences between two substrates under one metal beat predicting none, though for electrons only narrowly without the gaps of over 5 eV, but those between two metals on one substrate didn't: they were 0.44 eV off against 0.38, though 70% of those measured at 0.2 eV or more had the right sign. The works were compared with those of 62 pairs, mostly from liquid drops on ceramics or glass and then raised by 28% (the median by which the solid metals' calculated surface energies exceed their liquids' measured surface tensions), and were 0.76 J/m² too high on average, most of all on nitrides, SiC and diamond, and their differences were worse than predicting none (1.04 against 0.54 J/m²). The dipole is unchecked. Where two metals' barriers were calculated to differ by 0.65 eV or more, the measured difference was typically a third of that, so a ranking of metals is the calculation's, and may not hold in real contacts. The 25 electron barriers that were calculated at 0.6 eV or less, with 1.5 eV or more for holes, were 0.5 eV too low on average. About a fifth of the library was added after this comparison: most of its magnets, ordered alloys and semimetals, every crystal of over 24 atoms, and those with Pr, Nd or a noble gas. Eleven electron barriers with those metals, seven of them Cr's, were then 0.77 eV off, or 0.43 without Cr on BN, which was 2.2 eV too low. Three more were stopped unfinished.", "properties": {"electron barrier": {"bar": "missed, with an error in a change of substrate of 0.63 eV, against a bar of 0.40 and 1.31 for predicting no change", "least_change_taken_as_resolved": "0.65 eV"}, "hole barrier": {"bar": "missed, with an error in a change of substrate of 0.80 eV, against a bar of 0.40 and 1.71 for predicting no change", "least_change_taken_as_resolved": "0.8 eV"}}, "failed": {"a barrier's change between two metals on one substrate": "an error of 0.44 eV, against a bar of 0.40 and 0.38 for predicting no change", "work of separation": "an error in a change of 1.04 J/m², against a bar of 0.45 and 0.54 for predicting no change"}}, "known_limit": "Against measurements of liquid metals on crystals with a gap, this method's works of separation did worse than predicting no change. They are those of ideal, clean faces, and can be many times the measured ones, above all on diamond, SiC and nitrides.", "warnings": ["Nothing tests how far the two crystals would react in time, or whether this interface could be grown. Other faces, endings or oxygen contents can give very different values."], "caution": "Some of these results are doubtful; see the notes after them.", "substrate": {"formula": "La2O3", "space_group": "P-3m1", "lattice_lengths_A": [3.924, 3.924, 6.077], "face": "(0001)", "cells_in_the_ending": 1, "outer_planes_before_relaxing": "O, La at 0.7 Å, O at 2.1 Å", "on_the_relaxed_bare_face": "each element's outermost atom lies at a depth of 0.0 Å for O and 0.6 Å for La", "hse06_gap_eV": 5.27, "r2scan_rvv10_gap_without_spin_orbit_coupling_eV": 4.18, "spin_orbit_coupling_included": true, "bare_ionisation_energy_eV": 6.37, "bare_electron_affinity_eV": 1.09}, "film": {"formula": "LaBi", "space_group": "Fm-3m", "lattice_lengths_A": [6.63, 6.63, 6.63], "face": "(100)", "cells_in_the_ending": 1, "outer_planes_before_relaxing": "LaBi, LaBi at 3.3 Å", "on_the_relaxed_bare_face": "each element's outermost atom lies at a depth of 0.0 Å for Bi and 0.2 Å for La", "note": "The lattice lengths are the unstrained crystal's, and the bare levels the strained film's.", "bare_work_function_eV": 3.83}, "fit": "3 cells of LaBi(100) on 5 of La₂O₃(0001), with [001] along [1-100], in 66.7 Å² and 99 atoms; the film is strained by +2.5% and −1.4% in the plane and +0.1% along its normal", "values": {"electron_barrier_eV": 2.08, "hole_barrier_eV": 3.19, "work_of_separation_J_per_m2": 1.19, "shortest_distance_across_A": 2.23, "interface_dipole_eV": 0.65}, "standard_errors": {}, "definitions": {"electron_barrier_eV": "The substrate's conduction edge less the Fermi level.", "hole_barrier_eV": "The Fermi level less the substrate's valence edge.", "work_of_separation_J_per_m2": "The energy to part the interface into two relaxed slabs, with the film still strained.", "shortest_distance_across_A": "The shortest distance between an atom of the substrate and one of the film.", "interface_dipole_eV": "How far joining raises the film's levels against the substrate's, from where a common vacuum level puts them."}, "search": ["the learned potential PET-MAD, with D3's dispersion, relaxed 32 placings, and has a work of separation of 1.25 J/m² for this one", "La₂O₃ ends, before relaxing and in one cell of its face, in O, La at 0.7 Å, O at 2.1 Å", "LaBi ends, before relaxing and in one cell of its face, in LaBi, LaBi at 3.3 Å"], "other_endings": [], "bonding": "shortest distance across 2.23 Å (La–O, the film's atom first); contacts within 1.17 times their covalent radii and 0.7 Å of both atoms' shortest: La–O 4.5 per nm² at 2.23–2.32 Å, Bi–La 10.5 per nm² at 3.49–4.15 Å", "structure": {"cell_A": [[0.0, 6.797, 0.0], [-9.81, -3.398, 0.0], [0.0, 0.0, 43.2]], "symbols": "O La O La O O La O La O O La O La O O La O La O O La O La O O La O La O O La O La O O La O La O O La O La O O La O La O O La O La O O La O La O O La O La O O La O La O O La O La O La Bi La Bi La Bi La Bi La Bi La Bi La Bi La Bi La Bi La Bi La Bi La Bi", "substrate_atoms": 75, "positions_from_the_learned_potential_A": [[-7.85, 2.26, 7.03], [-5.89, 1.13, 7.66], [-7.85, 0.01, 9.19], [-7.85, 2.26, 10.69], [-5.88, 1.13, 11.36], [-7.85, 2.27, 13.13], [-5.89, 1.13, 13.79], [-7.85, 0.0, 15.28], [-7.85, 2.27, 16.77], [-5.89, 1.13, 17.43], [-7.9, 2.24, 19.23], [-5.88, 1.11, 19.9], [-7.61, -0.3, 21.67], [-7.58, 2.03, 23.09], [-5.51, 0.81, 23.93], [-3.93, 2.26, 7.03], [-1.96, 1.13, 7.66], [-3.92, 0.01, 9.19], [-3.93, 2.26, 10.69], [-1.96, 1.13, 11.36], [-3.92, 2.27, 13.13], [-1.96, 1.13, 13.79], [-3.92, 0.0, 15.28], [-3.92, 2.27, 16.77], [-1.96, 1.13, 17.43], [-4.03, 2.36, 19.19], [-2.07, 1.25, 19.89], [-4.01, 0.35, 21.33], [-3.64, 2.19, 22.91], [-1.43, 0.98, 22.28], [-5.89, -1.14, 7.03], [-3.93, 4.53, 7.66], [-5.88, 3.4, 9.19], [-5.89, -1.13, 10.69], [-3.92, 4.53, 11.36], [-5.89, -1.13, 13.13], [-3.92, 4.53, 13.79], [-5.89, 3.4, 15.28], [-5.89, -1.13, 16.77], [-3.92, 4.53, 17.43], [-5.89, -1.17, 19.23], [-3.86, 4.57, 19.91], [-6.35, 3.14, 21.56], [-6.03, -1.39, 23.02], [-4.09, 4.45, 22.45], [-0.0, 2.26, 7.03], [-7.85, -2.27, 7.66], [-9.81, -3.39, 9.19], [-0.0, 2.26, 10.69], [-7.85, -2.26, 11.36], [-0.0, 2.27, 13.13], [-7.85, -2.27, 13.79], [0.0, 0.0, 15.28], [-0.0, 2.27, 16.77], [-7.85, -2.27, 17.43], [-9.74, -1.22, 19.29], [-7.76, -2.32, 19.84], [-9.67, 1.57, 22.3], [-0.01, 2.53, 22.99], [-8.18, -2.55, 23.87], [-1.96, 5.66, 7.03], [-0.0, 4.53, 7.66], [-1.96, 3.4, 9.19], [-1.96, 5.66, 10.69], [-9.81, 1.13, 11.36], [-1.96, 5.66, 13.13], [-0.0, 4.53, 13.79], [-1.96, 3.4, 15.28], [-1.96, 5.66, 16.77], [-0.0, 4.53, 17.43], [-1.91, 5.73, 19.3], [-0.04, 4.43, 19.87], [-1.96, 3.45, 21.1], [-2.05, 5.57, 22.78], [-1.87, 3.53, 24.07], [-1.97, 0.55, 36.02], [-5.23, 0.55, 36.17], [-1.97, 3.94, 32.88], [-1.97, 0.54, 32.82], [-1.97, 0.53, 29.48], [-1.97, 3.92, 29.62], [-1.96, 3.84, 26.26], [-1.97, 0.45, 26.04], [-8.51, 0.55, 36.02], [-1.96, 3.95, 36.17], [-8.51, -2.85, 32.88], [-8.51, 0.54, 32.82], [-8.5, 0.57, 29.51], [-8.51, -2.83, 29.56], [-8.48, -2.74, 26.14], [-8.51, 0.6, 26.16], [-5.24, 3.95, 36.02], [-8.5, -2.85, 36.17], [-5.24, 0.55, 32.88], [-5.24, 3.94, 32.82], [-5.24, 3.96, 29.5], [-5.23, 0.57, 29.58], [-5.25, 0.65, 26.18], [-5.22, 3.98, 26.13]], "relaxed_positions_A": [[-7.85, 2.26, 7.03], [-5.89, 1.13, 7.66], [-7.85, 0.01, 9.19], [-7.85, 2.26, 10.69], [-5.88, 1.13, 11.36], [-7.85, 2.27, 13.13], [-5.89, 1.13, 13.79], [-7.85, 0.0, 15.28], [-7.85, 2.27, 16.77], [-5.89, 1.13, 17.43], [-7.9, 2.24, 19.23], [-5.88, 1.11, 19.91], [-7.61, -0.31, 21.65], [-7.57, 2.04, 23.11], [-5.5, 0.82, 23.94], [-3.93, 2.26, 7.03], [-1.96, 1.13, 7.66], [-3.92, 0.01, 9.19], [-3.93, 2.26, 10.69], [-1.96, 1.13, 11.36], [-3.92, 2.27, 13.13], [-1.96, 1.13, 13.79], [-3.92, 0.0, 15.28], [-3.92, 2.27, 16.77], [-1.96, 1.13, 17.43], [-4.03, 2.36, 19.19], [-2.08, 1.25, 19.9], [-4.02, 0.31, 21.31], [-3.63, 2.2, 22.94], [-1.44, 0.99, 22.3], [-5.89, -1.14, 7.03], [-3.93, 4.53, 7.66], [-5.88, 3.4, 9.19], [-5.89, -1.13, 10.69], [-3.92, 4.53, 11.36], [-5.89, -1.13, 13.13], [-3.92, 4.53, 13.79], [-5.89, 3.4, 15.28], [-5.89, -1.13, 16.77], [-3.92, 4.53, 17.43], [-5.89, -1.17, 19.23], [-3.85, 4.58, 19.93], [-6.33, 3.15, 21.55], [-6.02, -1.38, 23.02], [-4.07, 4.44, 22.47], [-0.0, 2.26, 7.03], [-7.85, -2.27, 7.66], [-9.81, -3.39, 9.19], [-0.0, 2.26, 10.69], [-7.85, -2.26, 11.36], [0.0, 2.27, 13.13], [-7.85, -2.27, 13.79], [0.0, 0.0, 15.28], [0.0, 2.27, 16.77], [-7.85, -2.27, 17.43], [-9.74, -1.23, 19.29], [-7.76, -2.31, 19.85], [-9.66, 1.58, 22.3], [0.01, 2.52, 23.02], [-8.15, -2.54, 23.89], [-1.96, 5.66, 7.03], [-0.0, 4.53, 7.66], [-1.96, 3.4, 9.19], [-1.96, 5.66, 10.69], [-9.81, 1.13, 11.36], [-1.96, 5.66, 13.13], [0.0, 4.53, 13.79], [-1.96, 3.4, 15.28], [-1.96, 5.66, 16.77], [0.0, 4.53, 17.43], [-1.9, 5.73, 19.3], [-0.04, 4.42, 19.89], [-1.96, 3.44, 21.09], [-2.03, 5.58, 22.82], [-1.86, 3.53, 24.09], [-1.96, 0.55, 36.03], [-5.23, 0.55, 36.18], [-1.96, 3.95, 32.89], [-1.96, 0.55, 32.83], [-1.96, 0.53, 29.51], [-1.96, 3.92, 29.62], [-1.95, 3.85, 26.3], [-1.96, 0.45, 26.03], [-8.5, 0.55, 36.03], [-1.96, 3.95, 36.18], [-8.5, -2.85, 32.89], [-8.5, 0.55, 32.83], [-8.5, 0.56, 29.53], [-8.51, -2.83, 29.56], [-8.46, -2.73, 26.18], [-8.51, 0.62, 26.15], [-5.23, 3.95, 36.03], [-8.5, -2.85, 36.18], [-5.23, 0.55, 32.89], [-5.23, 3.94, 32.83], [-5.24, 3.96, 29.52], [-5.23, 0.56, 29.58], [-5.23, 0.65, 26.21], [-5.2, 4.0, 26.12]], "largest_force_eV_per_A": 0.034}, "notes_on_the_results": {"warnings": ["LaBi has few states at its Fermi level, which its faces, strain or doping can therefore move, and it's calculated without spin–orbit coupling.", "The joined cell has rearranged, moving an atom of O in La₂O₃ by 2.2 Å, and another search could end elsewhere."]}, "run_times": ["structure search with the learned potential PET-MAD and D3 (99 atoms): 229 s on 16 vCPUs (AMD EPYC).", "r²SCAN+rVV10 potentials and edges of a bulk crystal in our DFT code (5 atoms): 6 s on 16 vCPUs (AMD EPYC).", "HSE06 band edges of a bulk crystal in our DFT code (5 atoms): 7 s on 16 vCPUs (AMD EPYC).", "r²SCAN+rVV10 relaxation of a slab in our DFT code, 3 runs (24 to 99 atoms): 42 to 379 s each on 16 vCPUs (AMD EPYC, Intel Xeon).", "r²SCAN+rVV10 single point of a slab in our DFT code (99 atoms): 238 s on 60 vCPUs (AMD EPYC).", "r²SCAN+rVV10 single point of a slab in our DFT code, 2 runs (24 to 75 atoms): 76 to 362 s each on 16 vCPUs (Intel Xeon)."]}